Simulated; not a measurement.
{"series": "Adsorption of pyridine on the hydroxylated (100) faces of Si and Ge", "what_changes": "the share of Ge", "about": "These values are gathered from the members' own records, and the series may have further members that aren't given here. A pair of members is compared in the methods that have both. The methods disagree on it if two put it in opposite orders, each by more than any stated margin, and it's otherwise too close to tell if one is within that margin. Signs are counted likewise. A percentage is null where the mean size is within the margin. Agreement between methods doesn't show that they're right.", "quantities": [{"quantity": "adsorption energy, in eV", "methods_and_checks": ["Plane-wave PAW DFT, with one adsorbate in a periodic slab's cell. A learned potential proposed the poses, r²SCAN+rVV10 relaxed the best, and the other functionals took its lowest structure, which they relaxed again on metals and left as it was elsewhere, so another form may be lower in them. Each value is for the lowest structure found in which the adsorbate stays whole, counted from the clean slab and the free adsorbate, and is negative for binding. A member that reacted in every start, or in effect in its lowest structure, is missing. Reactions weren't searched for and no barrier was calculated, so a member with no remark on a lower product may be only metastable too. Members can also differ in their cell, as each one's coverage shows, and unlike surfaces in their slab's thickness and in how fully they're ended."], "members": [{"member": "Si(100)-(2×1), with one OH and one H on each dimer, and every OH on the same side of the row", "note": "0.8 per nm²; hydrogen-bonded; counted from a metastable form of the clean slab; its class is unchecked against measurements", "r²SCAN+rVV10": -0.7, "rev-vdW-DF2": -0.71, "RPBE-D3": -0.68, "HSE06-D3": -0.77, "ωB97M-V": -0.68}, {"member": "Si₀.₅Ge₀.₅(100), with OH on each dimer's Si and H on its Ge, on alternate sides of the row", "note": "0.8 per nm²; hydrogen-bonded; its class is unchecked against measurements", "r²SCAN+rVV10": -0.79, "rev-vdW-DF2": -0.77, "RPBE-D3": -0.75, "HSE06-D3": -0.85, "ωB97M-V": -0.76}, {"member": "Ge(100)-(2×1), with one OH and one H on each dimer, and every OH on the same side of the row", "note": "0.8 per nm²; hydrogen-bonded; its class is unchecked against measurements", "r²SCAN+rVV10": -0.69, "rev-vdW-DF2": -0.67, "RPBE-D3": -0.64, "HSE06-D3": -0.71, "ωB97M-V": -0.64}], "agreement": {"margin": 0.05, "all methods": {"on_each_member's_sign": {"agree": 3, "disagree": 0}, "on_each_pair's_order": {"agree": 2, "disagree": 0, "too_close_to_tell": 1}}, "rev-vdW-DF2 against r²SCAN+rVV10": {"on_each_member's_sign": {"agree": 3, "disagree": 0}, "on_each_pair's_order": {"agree": 2, "disagree": 0, "too_close_to_tell": 1}, "mean_difference": 0.01, "mean_absolute_difference_as_percent_of_the_mean_size": 2.3, "mean_absolute_difference_in_changes_between_members_as_percent_of_their_mean_size": 30.0}, "RPBE-D3 against r²SCAN+rVV10": {"on_each_member's_sign": {"agree": 3, "disagree": 0}, "on_each_pair's_order": {"agree": 2, "disagree": 0, "too_close_to_tell": 1}, "mean_difference": 0.0367, "mean_absolute_difference_as_percent_of_the_mean_size": 5.0, "mean_absolute_difference_in_changes_between_members_as_percent_of_their_mean_size": 30.0}, "HSE06-D3 against r²SCAN+rVV10": {"on_each_member's_sign": {"agree": 3, "disagree": 0}, "on_each_pair's_order": {"agree": 2, "disagree": 0, "too_close_to_tell": 1}, "mean_difference": -0.05, "mean_absolute_difference_as_percent_of_the_mean_size": 6.9, "mean_absolute_difference_in_changes_between_members_as_percent_of_their_mean_size": 50.0}, "ωB97M-V against r²SCAN+rVV10": {"on_each_member's_sign": {"agree": 3, "disagree": 0}, "on_each_pair's_order": {"agree": 2, "disagree": 0, "too_close_to_tell": 1}, "mean_difference": 0.0333, "mean_absolute_difference_as_percent_of_the_mean_size": 4.6, "mean_absolute_difference_in_changes_between_members_as_percent_of_their_mean_size": 30.0}}}]}